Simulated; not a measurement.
{"property": "the binding of an adsorbed atom to a step, and its effect on the step's energy", "crystal": "fcc Ni", "terrace": "(111)", "step": "the A step (close-packed, with a square microfacet)", "guest": "O", "series": ["Adsorbed atoms at the A step (close-packed, with a square microfacet) on Ni(111), by the guest", "O adsorbed at steps, by the surface and its step"], "method": "Plane-wave PAW DFT in VASP 6.6.1, in r²SCAN+rVV10, PBEsol and RPBE, with the datasets O and Ni (made for PBE), a cutoff of 400 eV and 0.3 eV of first-order Methfessel–Paxton smearing, from which the energies are extrapolated to none. In rVV10, b is 11.95. PBEsol relaxed the atoms, keeping their symmetry, until no force passed 0.019 eV/Å, with rough real-space projectors and 8 k-points in the whole zone. Each method's energy is a single point on that structure, stretched to the method's own bulk lattice, on 21 k-points in PBEsol and as dense a mesh in the others. The host began ferromagnetic, with collinear spins. The guest began with no moment. The guest's moment is that within its PAW sphere, and is positive along the magnetisation. There is no spin–orbit, zero-point or thermal term. No reconstruction was tried, though some real faces and edges have one. The slab is a (557) vicinal face of 84 atoms, about 5 layers thick with its lowest 42 atoms held, whose terraces are 12.0 Å wide. It has one guest in each 7.3 Å along the steps. All sites share that cell and k-mesh, and the single points have a dipole correction.", "definitions": "The guest was relaxed from 4 hollow, bridge and top sites in the terrace's middle, and from 7 at the step: the hollows beside its edge or its foot, which is the lower terrace's first bare row, and the edge's bridges and tops. Starts that ended alike are listed once, and one that slid to a repeat of a terrace's site nearer to a step is left out, though it can lie lower. Up to three sites at each place, within 0.15 eV of its lowest, then had each method's single point. No vibrations were calculated, so some sites may be saddles. Sites under the surface, at kinks or in place of a host's atom weren't tried, and may lie lower. The binding is the lowest energy in the terrace's middle less the lowest at the step, so a positive one means that the guest gathers at steps. The ratio of occupancies is the Boltzmann factor of that alone, for dilute guests in equilibrium. The change in the step's energy is for moving one guest from the terraces to each 7.3 Å of step. Distances are PBEsol's, with the edge and the terrace's plane taken at the unrelaxed sites, and neighbours' coordinates are along the step, across it towards the lower terrace, and up from the terrace. A change in the work function is from the clean slab's, is converged only to about 0.04 eV, and is left out where a run's density hadn't settled enough for that.", "known_errors": "This method missed our check against 30 observations of whether a guest gathers at steps, which asked it to beat always guessing steps. The sign of r²SCAN+rVV10's binding was right in 27 of the 29 that it was run on, and PBEsol's and RPBE's in 28 of 30, exactly as many as by that guess. Every wrong sign was that of a binding within about 0.06 eV of zero, and r²SCAN+rVV10's for Fe in Pt compared unlike magnetic states. The test is weak: only two of the observed guests stay on terraces, several were seen as rows and not as single atoms, and it doesn't test the binding's size. Those counts are for our usual k-mesh. On a denser one, r²SCAN+rVV10's binding of S on Cu(100) goes from just under zero to 0.02 eV, which makes that sign wrong too. The cell's size is the largest numerical error that we found. In PBEsol tests of guests on Cu, Mo and Ru, terraces about 1.5 times as wide moved the binding by 0.01 to 0.12 eV, which is 5 to 40% of those over 0.1 eV. From five to seven layers, that of Cu in Mo ranged from 0.30 to 0.35 eV. From five to eight, that of In in Cu fell from 0.13 to 0.09 eV, though on a denser k-mesh only from 0.11 to 0.10. Denser meshes moved four guests' bindings by at most 0.02 eV (17%), but that of S on a thinner slab of Cu(100) from 0.03 to 0.06 eV. For 40 guests on Cu and Ag that we chose for their sensitivity to the mesh, one 1.4 times as dense each way as our usual one moved the bindings by a median of 0.03 eV and by at most 0.05 eV, and those over 0.1 eV by 4 to 30%. On Al, a mesh 1.7 times as dense each way as our usual one moved them by up to 0.05 eV, which took that of Ag from 0.25 to 0.20 eV (20%). Relaxing in each method moved those of In and O on Cu, which have no spin, by under 0.01 eV (5%). In r²SCAN+rVV10 it lowered that of Mo in Cu, whose moment differs between methods, by 0.03 eV (19%). Randomly moved starts found no lower site in four cases.", "binding_to_the_step_eV": {"r²SCAN+rVV10": 0.17, "PBEsol": 0.18, "RPBE": 0.17}, "agreement": "The methods agree on its sign, and their range is 7% of their mean.", "lowest_at_the_step": {"r²SCAN+rVV10": "site 4", "PBEsol": "site 4", "RPBE": "site 4"}, "check_of_the_k_mesh": "On the relaxations' mesh, which is about 1.5 times as coarse each way, PBEsol's binding changes by +5 meV (3%), and its energies relative to the terrace by up to 7 meV. The values' own mesh usually errs by much less.", "log10_of_the_ratio_of_the_best_step_site's_occupancy_to_the_best_terrace_site's": {"25 °C": {"r²SCAN+rVV10": 2.9, "PBEsol": 3.1, "RPBE": 2.9}, "200 °C": {"r²SCAN+rVV10": 1.8, "PBEsol": 1.9, "RPBE": 1.8}, "400 °C": {"r²SCAN+rVV10": 1.3, "PBEsol": 1.4, "RPBE": 1.3}}, "change_in_the_step's_energy_at_this_coverage_meV_per_ang": {"r²SCAN+rVV10": -23, "PBEsol": -25, "RPBE": -22}, "clean_step_energy_from_thicker_slabs_meV_per_ang": {"r²SCAN+rVV10": 192, "PBEsol": 181, "RPBE": 143}, "sites": [{"site": 1, "place": "on the terrace, in an fcc hollow", "nearest_atoms": "3 Ni of the terrace at 1.81 Å", "above_the_terrace's_plane_ang": 1.15, "energy_relative_to_the_lowest_on_the_terrace_eV": {"r²SCAN+rVV10": 0.0, "PBEsol": 0.0, "RPBE": 0.0}, "moment_muB": {"r²SCAN+rVV10": 0.2, "PBEsol": 0.1, "RPBE": 0.1}, "neighbours_from_the_guest_ang": ["Ni -1.26 -0.71 -1.09", "Ni 1.26 -0.71 -1.09", "Ni 0.00 1.45 -1.09", "Ni 0.00 -2.86 -1.19", "Ni -2.48 1.45 -1.20", "Ni 2.48 1.45 -1.20"]}, {"site": 2, "place": "on the terrace, in an hcp hollow", "nearest_atoms": "3 Ni of the terrace at 1.81 to 1.82 Å", "above_the_terrace's_plane_ang": 1.17, "energy_relative_to_the_lowest_on_the_terrace_eV": {"r²SCAN+rVV10": 0.13, "PBEsol": 0.13, "RPBE": 0.12}, "moment_muB": {"r²SCAN+rVV10": 0.2, "PBEsol": 0.1, "RPBE": 0.2}}, {"site": 3, "place": "on the terrace", "nearest_atoms": "1 Ni of the terrace at 1.65 Å", "above_the_terrace's_plane_ang": 1.69, "energy_above_this_place's_lowest_in_the_relaxations_eV": {"PBEsol": 2.02}, "moment_muB": {"PBEsol": 0.5}}, {"site": 4, "place": "at the step, in an hcp hollow", "nearest_atoms": "2 Ni of the edge at 1.79 Å and 1 Ni of the terrace at 1.87 Å", "beyond_the_edge_ang": -0.59, "above_the_edge_ang": 1.09, "energy_relative_to_the_lowest_on_the_terrace_eV": {"r²SCAN+rVV10": -0.17, "PBEsol": -0.18, "RPBE": -0.17}, "moment_muB": {"r²SCAN+rVV10": 0.2, "PBEsol": 0.1, "RPBE": 0.2}, "neighbours_from_the_guest_ang": ["Ni -1.28 0.53 -1.14", "Ni 1.28 0.53 -1.14", "Ni 0.00 -1.57 -1.00", "Ni 0.00 -0.10 -3.14", "Ni 2.48 -1.58 -1.15", "Ni -2.48 -1.58 -1.15"]}, {"site": 5, "place": "at the step, in an fcc hollow", "nearest_atoms": "1 Ni of the edge at 1.81 Å and 2 Ni of the terrace at 1.82 Å", "beyond_the_edge_ang": -1.39, "above_the_edge_ang": 1.13, "energy_above_this_place's_lowest_in_the_relaxations_eV": {"PBEsol": 0.23}, "moment_muB": {"PBEsol": 0.1}}, {"site": 6, "place": "at the step", "nearest_atoms": "2 Ni of the edge at 1.87 Å and 2 Ni of the foot at 2.01 Å", "beyond_the_edge_ang": 1.29, "above_the_edge_ang": -0.32, "energy_above_this_place's_lowest_in_the_relaxations_eV": {"PBEsol": 0.29}, "moment_muB": {"PBEsol": 0.1}}, {"site": 7, "place": "at the step", "nearest_atoms": "2 Ni of the edge at 1.73 Å", "beyond_the_edge_ang": 0.44, "above_the_edge_ang": 1.09, "energy_above_this_place's_lowest_in_the_relaxations_eV": {"PBEsol": 0.29}, "moment_muB": {"PBEsol": 0.2}}, {"site": 8, "place": "at the step, in an hcp hollow", "nearest_atoms": "2 Ni of the terrace at 1.81 Å and 1 Ni of the foot at 1.84 Å", "beyond_the_edge_ang": 2.95, "above_the_edge_ang": -0.8, "energy_above_this_place's_lowest_in_the_relaxations_eV": {"PBEsol": 0.51}, "moment_muB": {"PBEsol": 0.1}}, {"site": 9, "place": "at the step, in an fcc hollow", "nearest_atoms": "1 Ni of the terrace at 1.83 Å and 2 Ni of the foot at 1.84 Å", "beyond_the_edge_ang": 2.17, "above_the_edge_ang": -0.77, "energy_above_this_place's_lowest_in_the_relaxations_eV": {"PBEsol": 0.53}, "moment_muB": {"PBEsol": 0.1}}, {"site": 10, "place": "at the step", "nearest_atoms": "1 Ni of the edge at 1.63 Å", "beyond_the_edge_ang": 0.78, "above_the_edge_ang": 1.39, "energy_above_this_place's_lowest_in_the_relaxations_eV": {"PBEsol": 1.72}, "moment_muB": {"PBEsol": 0.5}}], "clean_slab_in_PBEsol": {"work_function_eV": 5.05, "atom_of_the_terrace": {"neighbours_within_2.9_ang": 9, "filled_d_states'_centre_relative_to_the_Fermi_level_eV": -1.8}, "atom_of_the_foot": {"neighbours_within_2.9_ang": 10, "filled_d_states'_centre_relative_to_the_Fermi_level_eV": -1.86}, "atom_of_the_edge": {"neighbours_within_2.9_ang": 7, "filled_d_states'_centre_relative_to_the_Fermi_level_eV": -1.66}}, "bulk_lattices_ang": {"r²SCAN+rVV10": {"a": 3.47}, "PBEsol": {"a": 3.462}, "RPBE": {"a": 3.554}}, "bulk_moments_muB": {"r²SCAN+rVV10": 0.73, "PBEsol": 0.63, "RPBE": 0.66}, "doubts": ["Some of these results are doubtful; see the notes after them."], "notes_on_the_results": {"doubts": ["The single points leave forces of up to 0.41 eV/Å in r²SCAN+rVV10, so relaxing further in that method would change the energy more than usual."]}, "run_times": ["r²SCAN+rVV10 fit of a bulk lattice, in VASP (1 atoms): 470 s on 16 vCPUs (AMD EPYC).", "PBEsol fit of a bulk lattice, in VASP (1 atoms): 123 s on 16 vCPUs (AMD EPYC).", "RPBE fit of a bulk lattice, in VASP (1 atoms): 62 s on 16 vCPUs (Intel Xeon).", "PBEsol relaxation of a slab, in VASP (28 atoms): 1,641 s on 16 vCPUs (AMD EPYC).", "PBEsol relaxation of a slab, in VASP, 11 runs (85 atoms): 1,679 to 6,177 s each on 32 vCPUs (AMD EPYC, Intel Xeon).", "PBEsol relaxation of a slab, in VASP, which ended unfinished (85 atoms): 3,591 s on 32 vCPUs (AMD EPYC).", "PBEsol single point of a slab, in VASP, 4 runs (84 to 85 atoms): 2,182 to 4,837 s each on 32 vCPUs (AMD EPYC, Intel Xeon).", "r²SCAN+rVV10 single point of a slab, in VASP, 3 runs (85 atoms): 4,591 to 6,083 s each on 32 vCPUs (AMD EPYC).", "RPBE single point of a slab, in VASP, 3 runs (85 atoms): 4,523 to 5,221 s each on 32 vCPUs (AMD EPYC, Intel Xeon)."]}